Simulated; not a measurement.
{"title": "Electromigration barriers: the divacancy in ZrAl", "crystal": {"formula": "ZrAl", "structure": "CrB type", "space group": "Cmcm (63)", "r²SCAN conventional cell's edges in Å, and its angles": [3.369, 10.904, 4.275, 90.0, 90.0, 90.0]}, "method": "Plane-wave PAW DFT in our DFT code, in a periodic cell of 96 sites, at the perfect crystal's lattice at 0 K, with no spin–orbit coupling or zero-point energy. The learned potential PET-MAD proposed the starting structures, and gives none of the values. Structures and vibrations are r²SCAN's, without spin, with 0.25 eV of Gaussian smearing and k-points about 0.24 Å⁻¹ apart. Energies are single points on an interpolated mesh that is three times as fine, extrapolated from 0.15 eV of smearing to none, each with a search for lower electronic and magnetic states at 0.37 Å⁻¹. PBEsol and RPBE take those structures, scaled to their own volumes of the crystal. The smooth cutoff's middle is 360 eV in r²SCAN and 360 eV in the others. Each energy is corrected to zero pressure, by r²SCAN's stress and bulk modulus. The vibrations of form 2, the saddle of hop 2, the saddle of hop 6 and the saddle of hop 9 were run separately, in 28 minutes on an H100, and aren't among its listed runs.", "lab_check": "This method missed its lab check. The main method differed from the measured values of 12 energies of vacancies' formation and migration by 12% on average; 5 elements' activation energies of self-diffusion by 3% on average; 5 elements' diffusion coefficients at high temperatures by a factor of 6.9 on average (all too low); 7 tracers' activation energies in compounds by 27% on average (5 too high); and 4 tracers' diffusion coefficients in compounds by a factor of 110 on average (all too low). Those are in Al, Co, Cu, Mo, MoSi2, Ni2Si, Ni3Al, NiAl, TiAl and W, and we found no firm value for Ru, Rh or Ir. Only the compounds' tracers were outside our limits. Compounds were taken as exactly stoichiometric, though a slight excess of one element can move their energies by more than these misses.", "our_tests": "In r²SCAN, in five or six crystals of high symmetry, cells of over twice the size moved 24 single defects' formation energies by 2% on average (0.13 eV at most), and 10 vacancies' barriers by 2% (0.08 eV). One of those cells' 9 searches for an interstitial missed its lowest form, by 0.2 eV. Denser k-points moved such energies by under 1% on average, and prefactors by up to threefold. A second search, on another potential, repeated 20 of 20 defects' barriers, and VASP's single points differed on 13 by under 1% on average (0.04 eV at most). A search can still miss a lower form or route. ", "about": "As this defect travels it carries 1 Al atom the other way and 1 Zr atom the other way. A migration barrier is the highest saddle of the lowest route found on which the defect advances without end, over the lowest form that has the same atoms, which needn't lie on that route. How much it carries depends on its number too, so the activation energy adds its formation energy, with atoms taken from or given to the bulk. That is an effective energy at 300 °C, with the chemical potentials that the bulk's single defects set at the exact composition. Rates are from classical harmonic transition-state theory, with the forms in equilibrium with each other, and are poor for barriers under about 0.15 eV. All methods use r²SCAN's vibrations of all the free atoms, in which any mode under 1.0 THz counts as that, but for a saddle's unstable one. Diffusion is that of a walk on the listed hops. A hop with no prefactor of its own takes that of r²SCAN's limiting one, and a form with no vibrations of its own takes the entropy of r²SCAN's lowest. The walk's count of parallel paths can be threefold off. The temperatures stand for a working chip, an accelerated test and the hottest step in making its wiring, at zero pressure. The current's force isn't calculated here. Lengths are in Å, volumes in Å³, charges in e and moments in μB. Bader charges are rough, and are left out where the program found their basins unstable.", "search": {"about": "The potential tried hops of near atoms of either element into an empty site, and of two in a chain where one alone fell back. The defect had to stay within about 5 Å across, with at most three further misplaced atoms or empty sites. It sought no saddle over 7 eV. r²SCAN screened the likely hops by single points, and refined the lowest routes by climbing-image elastic bands.", "on the potential": {"forms": 164, "elastic bands": 625}, "in r²SCAN": {"single points": 37, "relaxations": 12, "elastic bands": 12}}, "effective formation energy of its lowest form, eV": {"r²SCAN": 4.5, "PBEsol": 4.36, "RPBE": 4.07, "spread": "0.43 eV, or 10% of their mean size"}, "binding energy of form 1 against its parts far apart (Al vacancy and Zr vacancy), in eV, positive if bound": {"r²SCAN": 0.73, "PBEsol": 0.69, "RPBE": 0.69}, "supercell": [[-10.1082, 0.0, 8.5506], [-10.1082, 0.0, -8.5506], [0.0, -10.9038, 8.5506]], "perfect crystal, in r²SCAN": {"Al": {}, "Zr": {}}, "forms, with energies over each method's lowest": [{"form": 1, "energy, eV": {"r²SCAN": 0.0, "PBEsol": 0.1, "RPBE": 0.0}, "in r²SCAN": {"parts": [{"part": "Al vacancy", "neighbours": {"Al": "2 at 2.60, 2 at 3.44", "Zr": "4 at 2.85, 2 at 2.97"}, "neighbours in the perfect cell": {"Al": "2 at 2.64, 2 at 3.37", "Zr": "4 at 2.89, 1 at 2.94, 2 at 3.02"}}, {"part": "Zr vacancy", "neighbours": {"Al": "4 at 2.66, 2 at 2.98", "Zr": "4 at 3.36, 2 at 3.41"}, "neighbours in the perfect cell": {"Al": "4 at 2.89, 1 at 2.94, 2 at 3.02", "Zr": "6 at 3.37"}}], "the parts' distances from each other": [2.94], "structure": {"elements, in order": "Al47Zr47", "positions": [[-16.8462, -6.1903, 5.3618], [-15.172, -10.1512, 11.775], [-15.1375, -0.7608, 1.0734], [-13.4109, -4.6606, 7.4823], [-13.4782, -6.2204, 5.3505], [-11.8335, -10.1437, 7.4819], [-11.8761, -0.785, -3.2188], [-11.7922, -10.1276, 11.7574], [-11.8762, -0.7849, 1.0813], [-1.6429, -10.1438, 7.482], [-11.7084, -0.7851, 5.3322], [-10.0834, -4.679, 3.1997], [-10.1077, -6.2204, 1.0641], [-10.1055, -4.6888, 7.4821], [-10.0997, -6.2475, 5.3434], [-10.0827, -4.6787, 11.7649], [-10.0992, -6.2473, 9.621], [-8.3189, -10.1192, 7.482], [-8.1995, -0.8335, -3.1059], [-8.4129, -10.1513, 11.7395], [-8.1995, -0.8336, 0.9684], [-18.5312, -10.1027, 7.4819], [-8.4472, -0.7608, 5.3398], [-6.7377, -4.6658, 3.1825], [-6.7381, -6.1895, 1.052], [-6.7383, -4.6576, 7.4821], [-6.7381, -6.1933, 5.338], [-16.8458, -4.6656, 3.2319], [-6.7378, -6.1931, 9.6264], [-5.1576, -10.1186, 7.4821], [-5.2767, -0.833, -3.1058], [-5.0638, -10.1516, 11.7395], [-5.277, -0.8332, 0.9685], [-15.1611, -10.103, 7.4819], [-15.1373, -0.761, -3.2108], [-3.3933, -4.6787, 3.1992], [-13.4773, -6.2202, 9.6144], [-13.4776, -4.6888, -1.0684], [-3.376, -6.2474, 5.3432], [-13.5024, -4.6787, 3.2149], [-13.4849, -6.2474, 1.0707], [-11.7919, -10.1277, 3.2064], [-1.6, -0.785, 1.0811], [-10.175, -4.6602, -1.0682], [-10.1069, -6.2202, -3.2005], [-8.4125, -10.1511, 3.2242], [-18.555, -0.7605, 1.0734], [-16.8462, -9.1493, 5.337], [-5.0624, -7.1957, 3.2028], [-15.1696, -3.7072, 1.0666], [-3.3309, -1.7189, -1.0685], [-13.4867, -9.1386, 5.339], [-11.7843, -7.2115, 7.4822], [-11.8007, -3.7083, -3.2362], [-11.7918, -7.191, 11.7573], [-11.8015, -3.7085, 1.0998], [-11.8, -7.2117, -1.0683], [-11.7841, -3.7088, 5.315], [-10.0577, -1.7394, 3.117], [-10.0975, -9.1382, 1.0738], [-10.0754, -1.7594, 7.4821], [-10.0805, -9.2294, 5.3749], [-10.0571, -1.7391, -5.2547], [-10.0807, -9.229, 9.589], [-8.4018, -7.1829, 7.4823], [-8.4185, -3.7492, -3.1676], [-8.4134, -7.1955, 11.7616], [-8.4191, -3.7486, 1.0324], [-8.4069, -7.1348, -1.0681], [-8.4147, -3.7073, 5.3467], [-6.7382, -1.7521, 3.2606], [-16.8462, -9.1487, 9.6267], [-16.8464, -1.7164, -1.0688], [-6.7382, -9.0868, 5.2884], [-16.8462, -1.7523, 3.1528], [-6.7383, -9.0866, 9.6758], [-5.0739, -7.1824, 7.482], [-15.1664, -3.7482, 5.3829], [-15.1708, -7.1961, 3.211], [-5.0575, -3.748, 1.0322], [-15.1781, -7.1357, 7.4827], [-5.0614, -3.7075, 5.3471], [-3.4189, -1.7395, 3.1167], [-13.4868, -9.1383, 9.6246], [-13.5087, -1.7598, -1.0687], [-3.3956, -9.229, 5.375], [-13.5273, -1.7391, 3.2965], [-3.3955, -9.2289, 9.589], [-11.7929, -7.1913, 3.2074], [-11.7831, -3.7087, 9.6496], [-10.1454, -1.7188, -1.0686], [-10.0976, -9.1384, 13.8901], [-8.4138, -7.1956, 3.2028], [-8.4143, -3.7071, 9.6174]]}}}, {"form": 2, "energy, eV": {"r²SCAN": 0.09, "PBEsol": 0.0, "RPBE": 0.05}, "in r²SCAN": {"parts": ["Al vacancy", "Al vacancy", "Al on Zr's site"], "the parts' distances from each other, from an antisite's lattice site": [2.64, 2.94, 4.97], "its vibrations' entropy over form 1's, with thermal expansion, in k": 0.4, "its share of these defects at 300 °C": 0.32}}, {"form": 3, "energy, eV": {"r²SCAN": 0.23, "PBEsol": 0.2, "RPBE": 0.2}, "in r²SCAN": {"parts": ["Al vacancy", "Al vacancy", "Al on Zr's site"], "the parts' distances from each other, from an antisite's lattice site": [4.76, 2.94, 2.89]}}, {"form": 4, "energy, eV": {"r²SCAN": 0.24, "PBEsol": 0.23, "RPBE": 0.25}, "in r²SCAN": {"parts": ["Al vacancy", "Al vacancy", "Al on Zr's site"], "the parts' distances from each other, from an antisite's lattice site": [2.64, 3.02, 2.89]}}, {"form": 5, "energy, eV": {"r²SCAN": 0.35, "PBEsol": 0.32, "RPBE": 0.31}, "in r²SCAN": {"parts": ["Al vacancy", "Al vacancy", "Al on Zr's site"], "the parts' distances from each other, from an antisite's lattice site": [5.71, 2.94, 3.02]}}, {"form": 6, "energy, eV": {"r²SCAN": 0.41, "PBEsol": 0.39, "RPBE": 0.38}, "in r²SCAN": {"parts": ["Al vacancy", "Al vacancy", "Al on Zr's site"], "the parts' distances from each other, from an antisite's lattice site": [3.37, 2.89, 2.89]}}, {"form": 7, "energy, eV": {"r²SCAN": 0.48, "PBEsol": 0.53, "RPBE": 0.46}, "in r²SCAN": {"parts": ["Al vacancy", "Zr vacancy"], "the parts' distances from each other": [3.02]}}, {"form": 8, "energy, eV": {"r²SCAN": 0.5, "PBEsol": 0.59, "RPBE": 0.49}, "in r²SCAN": {"parts": ["Al vacancy", "Zr vacancy"], "the parts' distances from each other": [2.89]}}, {"form": 9, "energy, eV": {"r²SCAN": 0.76, "PBEsol": 0.72, "RPBE": 0.72}, "in r²SCAN": {"parts": ["Al vacancy", "Al vacancy", "Al on Zr's site"], "the parts' distances from each other, from an antisite's lattice site": [5.44, 2.89, 2.89]}}, {"form": 10, "energy, eV": {"r²SCAN": 0.79, "PBEsol": 0.75, "RPBE": 0.75}, "in r²SCAN": {"parts": ["Al vacancy", "Al vacancy", "Al on Zr's site"], "the parts' distances from each other, from an antisite's lattice site": [4.28, 2.89, 2.89]}}], "hops, with energies likewise": [{"hop": 1, "from form": 3, "to form": 1, "moves": ["Al goes 2.52 Å, from Zr's site to Al's site"], "saddle, eV": {"r²SCAN": 0.52, "PBEsol": 0.49, "RPBE": 0.42}}, {"hop": 2, "from form": 8, "to form": 1, "moves": ["Zr goes 3.39 Å, from Zr's site to Zr's site"], "saddle, eV": {"r²SCAN": 0.93, "PBEsol": 0.81, "RPBE": 0.8}, "r²SCAN Vineyard prefactor from form 1, THz": 26.0}, {"hop": 3, "from form": 4, "to form": 7, "moves": ["Al goes 2.77 Å, from Zr's site to Al's site"], "saddle, eV": {"r²SCAN": 0.93, "PBEsol": 0.83, "RPBE": 0.81}}, {"hop": 4, "from form": 8, "to form": 6, "moves": ["Al goes 2.82 Å, from Al's site to Zr's site"], "saddle, eV": {"r²SCAN": 1.0, "PBEsol": 0.94, "RPBE": 0.89}, "r²SCAN Vineyard prefactor from form 1, THz": 43.0}, {"hop": 5, "from form": 8, "to form": 9, "moves": ["Al goes 2.78 Å, from Al's site to Zr's site"], "saddle, eV": {"r²SCAN": 1.06, "PBEsol": 1.01, "RPBE": 0.95}, "r²SCAN Vineyard prefactor from form 1, THz": 15.0}, {"hop": 6, "from form": 7, "to form": 8, "moves": ["Al goes 2.43 Å, from Al's site to Al's site"], "saddle, eV": {"r²SCAN": 1.1, "PBEsol": 1.0, "RPBE": 0.96}, "r²SCAN Vineyard prefactor from form 1, THz": 88.0}, {"hop": 7, "from form": 1, "to form": 5, "moves": ["Al goes 3.22 Å along about ⟨210⟩, from Al's site to Zr's site"], "saddle, eV": {"r²SCAN": 1.14, "PBEsol": 1.18, "RPBE": 1.07}}, {"hop": 8, "from form": 5, "to form": 7, "moves": ["Al goes 2.69 Å along about ⟨010⟩, from Zr's site to Al's site"], "saddle, eV": {"r²SCAN": 1.17, "PBEsol": 1.05, "RPBE": 0.99}}, {"hop": 9, "from form": 8, "to form": 3, "moves": ["Al goes 2.85 Å along about ⟨010⟩, from Al's site to Zr's site"], "saddle, eV": {"r²SCAN": 1.19, "PBEsol": 1.1, "RPBE": 1.02}, "r²SCAN Vineyard prefactor from form 1, THz": 12.0}, {"hop": 10, "from form": 8, "to form": 10, "moves": ["Al goes 2.84 Å, from Al's site to Zr's site"], "saddle, eV": {"r²SCAN": 1.19, "PBEsol": 1.13, "RPBE": 1.06}}, {"hop": 11, "from form": 7, "to form": 8, "moves": ["Zr goes 4.22 Å, from Zr's site to Zr's site"], "saddle, eV": {"r²SCAN": 2.12, "PBEsol": 2.08, "RPBE": 1.96}, "r²SCAN Vineyard prefactor from form 1, THz": 1.8}], "directions": {"along a": {"the hops in one period of r²SCAN's route, each in some orientation and sense": [4, 4, 2, 2], "limiting hop": {"r²SCAN": 4, "PBEsol": 4, "RPBE": 4}, "migration barrier, eV": {"r²SCAN": 1.0, "PBEsol": 0.94, "RPBE": 0.89, "spread": "0.12 eV, or 12% of their mean size"}, "activation energy, with its formation, eV": {"r²SCAN": 5.5, "PBEsol": 5.3, "RPBE": 4.95, "spread": "0.54 eV, or 10% of their mean size"}, "r²SCAN migration volume": -2.0, "rates": {"r²SCAN unstable mode, i THz": 3.0, "r²SCAN Vineyard prefactor from form 1, in the fixed cell, THz": 43.0, "prefactor with thermal expansion, as used, THz": 28.0, "prefactor in a method with another limiting hop or lowest form, from r²SCAN's vibrations of those, with thermal expansion, as used, THz": {"PBEsol": 18.0}, "log10 of the passages over one such saddle each way, per second, over the number of defects in the lowest form": {"100 °C": {"r²SCAN": -0.1, "PBEsol": 0.6, "RPBE": 1.5, "spread": 1.6}, "300 °C": {"r²SCAN": 4.6, "PBEsol": 5.0, "RPBE": 5.7, "spread": 1.1}, "400 °C": {"r²SCAN": 5.9, "PBEsol": 6.3, "RPBE": 6.8, "spread": 0.9}}}, "log10 of the defect's own diffusion coefficient at 300 °C, in cm²/s": {"r²SCAN": -10.7, "PBEsol": -10.3, "RPBE": -9.7}, "limiting saddle, in r²SCAN": {"moving atoms": [{"element": "Al", "off the straight line": 0.3, "neighbours": {"Al": "1 at 2.65, 1 at 3.13, 1 at 3.47", "Zr": "1 at 2.86, 1 at 3.04, 1 at 3.05, 1 at 3.21, 1 at 3.42"}}], "structure": {"elements, in order": "Al47Zr47", "positions": [[-17.0055, -6.1203, 5.3944], [-15.1594, -10.1372, 11.7533], [-15.1146, -0.7626, 1.0467], [-13.397, -4.6543, 7.4897], [-13.4227, -6.2065, 5.3418], [-11.8139, -10.1363, 7.479], [-11.7892, -0.7909, -3.2115], [-11.7987, -10.1093, 11.7583], [-11.8412, -0.7867, 1.0755], [-1.6925, -10.119, 7.4807], [-11.7712, -0.7565, 5.3407], [-10.0842, -4.6823, 3.1781], [-10.0715, -6.2205, 1.0534], [-10.1556, -4.6882, 7.4747], [-10.1229, -6.2339, 5.3385], [-9.9025, -4.6631, 11.8424], [-10.1045, -6.2176, 9.6211], [-8.3845, -10.1388, 7.4754], [-8.369, -0.7832, -3.2129], [-8.4199, -10.169, 11.7581], [-8.404, -0.7905, 1.064], [-18.5317, -10.1314, 7.4883], [-8.4194, -0.7886, 5.3401], [-6.7658, -4.6878, 3.1869], [-6.7321, -6.21, 1.0586], [-6.6966, -4.6787, 7.4793], [-6.7289, -6.2197, 5.3445], [-17.07, -4.636, 3.2655], [-6.7436, -6.2082, 9.6276], [-5.0883, -10.1551, 7.4827], [-5.1345, -0.8061, -3.2078], [-5.0737, -10.0958, 11.7657], [-5.0488, -0.7759, 1.0781], [-15.1637, -10.0957, 7.4722], [-15.192, -0.7457, -3.2085], [-3.4078, -4.6727, 3.2144], [-13.4788, -6.2129, 9.6191], [-13.5773, -4.6756, -1.0635], [-3.3946, -6.2282, 5.3557], [-13.3915, -4.66, 3.1788], [-13.5059, -6.2226, 1.073], [-11.7909, -10.1386, 3.206], [-1.7053, -0.7843, 1.0584], [-9.028, -4.1765, -1.939], [-10.0719, -6.2597, -3.1954], [-8.4236, -10.1414, 3.2045], [-18.5534, -0.7755, 1.0709], [-6.7517, -1.784, -1.0368], [-16.8794, -9.1123, 5.3572], [-5.0617, -7.2049, 3.2092], [-15.2114, -3.708, 1.1495], [-3.4115, -1.7547, -1.0942], [-13.4815, -9.1444, 5.338], [-11.7856, -7.2225, 7.4884], [-11.7907, -3.7543, -3.1652], [-11.7671, -7.1406, 11.7692], [-11.7032, -3.7538, 0.9459], [-11.7935, -7.1453, -1.0573], [-11.7707, -3.6823, 5.3124], [-10.1104, -1.7511, 3.1791], [-10.112, -9.1592, 1.0664], [-10.103, -1.7449, 7.4772], [-10.0987, -9.1821, 5.3532], [-10.1112, -1.7492, -5.342], [-10.1007, -9.1867, 9.6045], [-8.4221, -7.1807, 7.4812], [-8.4264, -7.2866, 11.6828], [-8.4211, -3.7501, 1.0056], [-8.4218, -7.196, -1.0182], [-8.4228, -3.7322, 5.3586], [-6.7363, -1.7623, 3.1948], [-16.848, -9.166, 9.6219], [-16.8506, -1.7361, -1.0566], [-6.7342, -9.1449, 5.3295], [-16.8238, -1.7329, 3.1457], [-6.7468, -9.1581, 9.6246], [-5.0716, -7.2276, 7.4863], [-15.1328, -3.7491, 5.3174], [-15.2157, -7.1088, 3.2613], [-5.0738, -3.7287, 1.0456], [-15.1771, -7.117, 7.4515], [-5.0839, -3.6839, 5.3126], [-3.3759, -1.7366, 3.2194], [-13.48, -9.1362, 9.6143], [-13.4683, -1.7599, -1.1001], [-3.3864, -9.177, 5.3532], [-13.4948, -1.7442, 3.2359], [-3.3788, -9.1599, 9.6185], [-11.7781, -7.2082, 3.1876], [-11.7455, -3.7186, 9.7063], [-10.1085, -1.6751, -1.0593], [-10.0922, -9.1623, 13.9038], [-8.4172, -7.2018, 3.2209], [-8.4345, -3.7076, 9.5395]]}}}, "along b": {"the hops in one period of r²SCAN's route, each in some orientation and sense": [11, 2, 7, 8], "limiting hop": {"r²SCAN": 11, "PBEsol": 11, "RPBE": 11}, "migration barrier, eV": {"r²SCAN": 2.12, "PBEsol": 2.08, "RPBE": 1.96, "spread": "0.16 eV, or 8% of their mean size"}, "activation energy, with its formation, eV": {"r²SCAN": 6.62, "PBEsol": 6.44, "RPBE": 6.02, "spread": "0.59 eV, or 9% of their mean size"}, "r²SCAN migration volume": 4.3, "rates": {"r²SCAN unstable mode, i THz": 1.7, "r²SCAN Vineyard prefactor from form 1, in the fixed cell, THz": 1.8, "prefactor with thermal expansion, as used, THz": 4.6, "prefactor in a method with another limiting hop or lowest form, from r²SCAN's vibrations of those, with thermal expansion, as used, THz": {"PBEsol": 2.9}, "log10 of the passages over one such saddle each way, per second, over the number of defects in the lowest form": {"100 °C": {"r²SCAN": -16.0, "PBEsol": -15.6, "RPBE": -13.8, "spread": 2.2}, "300 °C": {"r²SCAN": -6.0, "PBEsol": -5.8, "RPBE": -4.5, "spread": 1.5}, "400 °C": {"r²SCAN": -3.2, "PBEsol": -3.1, "RPBE": -2.0, "spread": 1.2}}}, "log10 of the defect's own diffusion coefficient at 300 °C, in cm²/s": {"r²SCAN": -20.1, "PBEsol": -20.1, "RPBE": -18.8}, "limiting saddle, in r²SCAN": {"moving atoms": [{"element": "Zr", "off the straight line": 0.8, "neighbours": {"Al": "1 at 2.69, 2 at 2.77, 1 at 2.96, 1 at 3.11", "Zr": "1 at 3.07, 1 at 3.36"}}], "structure": {"elements, in order": "Al47Zr47", "positions": [[-16.4868, -6.333, 5.2012], [-15.1459, -10.1485, 11.7625], [-15.1344, -0.7814, 1.0588], [-13.3388, -4.6892, 7.4879], [-13.4605, -6.2604, 5.3286], [-11.7713, -10.1512, 7.4754], [-11.7397, -0.7794, -3.2184], [-11.8276, -10.0996, 11.7592], [-11.8253, -0.7657, 1.0761], [-1.6512, -10.129, 7.4666], [-11.7698, -0.7609, 5.3439], [-10.0686, -4.6972, 3.193], [-9.9167, -6.2277, 0.9642], [-10.1755, -4.6817, 7.4792], [-10.1484, -6.2222, 5.3433], [-9.8549, -4.6349, 11.8285], [-10.0741, -6.2175, 9.6392], [-8.4263, -10.1273, 7.467], [-8.4235, -0.7842, -3.2219], [-8.4304, -10.139, 11.7623], [-8.4449, -0.7485, 1.0636], [-18.5279, -10.1344, 7.476], [-8.42, -0.7847, 5.3478], [-6.7201, -4.6779, 3.2045], [-6.8167, -6.2538, 1.0836], [-6.7176, -4.6964, 7.4787], [-6.6981, -6.2213, 5.3538], [-17.0114, -4.6426, 3.2926], [-6.7631, -6.2158, 9.62], [-5.1044, -10.1565, 7.4784], [-5.1348, -0.8033, -3.2054], [-5.034, -10.1663, 11.7344], [-5.0268, -0.8254, 1.0589], [-15.2013, -10.1224, 7.4761], [-15.2019, -0.7668, -3.2151], [-3.5375, -4.666, 3.15], [-13.4508, -6.2207, 9.6232], [-13.4735, -4.6623, -1.0712], [-3.4182, -6.2229, 5.3252], [-13.5477, -4.7004, 3.2418], [-13.4778, -6.2009, 1.0441], [-11.8324, -10.1141, 3.1993], [-1.7459, -0.7777, 1.0409], [-10.53, -4.5627, -1.0403], [-10.1371, -6.2041, -3.182], [-8.4236, -10.1349, 3.1953], [-18.5175, -0.7651, 1.0519], [-6.7779, -1.7668, -1.0333], [-16.8517, -9.1673, 5.3186], [-5.0908, -7.2201, 3.1723], [-15.1969, -3.7248, 1.0859], [-3.4093, -1.7648, -1.114], [-13.4963, -9.1901, 5.3537], [-11.7767, -7.2302, 7.4971], [-11.8682, -3.7114, -3.3545], [-11.762, -7.1247, 11.7784], [-11.8721, -3.6848, 1.2054], [-11.8056, -7.1986, -1.0791], [-11.7947, -3.6993, 5.2819], [-10.1092, -1.7314, 3.2055], [-10.1218, -9.1926, 1.086], [-10.1089, -1.7544, 7.4925], [-10.1135, -9.1549, 5.3251], [-10.1283, -1.6921, -5.4176], [-10.1148, -9.1632, 9.6247], [-8.4328, -7.1712, 7.4623], [-7.9421, -5.4845, -1.3264], [-8.3928, -7.2396, 11.7561], [-8.4172, -3.6652, 1.0977], [-8.4221, -3.7399, 5.3641], [-6.7536, -1.7504, 3.1816], [-16.8425, -9.1709, 9.6373], [-16.8393, -1.7594, -1.0639], [-6.7445, -9.1546, 5.3267], [-16.8528, -1.7287, 3.1635], [-6.7476, -9.1847, 9.6208], [-5.0481, -7.2038, 7.4938], [-15.1828, -3.7553, 5.4739], [-15.1145, -7.2608, 3.0707], [-5.2034, -3.8116, 0.858], [-15.1434, -7.1459, 7.527], [-5.0669, -3.6916, 5.3718], [-3.361, -1.7544, 3.2305], [-13.4942, -9.1541, 9.5977], [-13.4753, -1.7296, -1.1033], [-3.3828, -9.1726, 5.3681], [-13.4984, -1.7641, 3.241], [-3.367, -9.1509, 9.5767], [-11.7433, -7.171, 3.1253], [-11.739, -3.7181, 9.7263], [-10.0834, -1.7369, -1.0518], [-10.0972, -9.145, 13.8768], [-8.4207, -7.206, 3.2932], [-8.4195, -3.7147, 9.5451]]}}}, "along c": {"the hops in one period of r²SCAN's route, each in some orientation and sense": [5, 5, 2, 2], "limiting hop": {"r²SCAN": 5, "PBEsol": 6, "RPBE": 5}, "migration barrier, eV": {"r²SCAN": 1.06, "PBEsol": 1.0, "RPBE": 0.95, "spread": "0.10 eV, or 10% of their mean size"}, "activation energy, with its formation, eV": {"r²SCAN": 5.56, "PBEsol": 5.36, "RPBE": 5.02, "spread": "0.53 eV, or 10% of their mean size"}, "r²SCAN migration volume": -0.4, "rates": {"r²SCAN unstable mode, i THz": 2.6, "r²SCAN Vineyard prefactor from form 1, in the fixed cell, THz": 15.0, "prefactor with thermal expansion, as used, THz": 13.0, "prefactor in a method with another limiting hop or lowest form, from r²SCAN's vibrations of those, with thermal expansion, as used, THz": {"PBEsol": 31.0}, "log10 of the passages over one such saddle each way, per second, over the number of defects in the lowest form": {"100 °C": {"r²SCAN": -1.2, "PBEsol": 0.0, "RPBE": 0.2, "spread": 1.4}, "300 °C": {"r²SCAN": 3.8, "PBEsol": 4.7, "RPBE": 4.7, "spread": 0.9}, "400 °C": {"r²SCAN": 5.2, "PBEsol": 6.0, "RPBE": 6.0, "spread": 0.8}}}, "log10 of the defect's own diffusion coefficient at 300 °C, in cm²/s": {"r²SCAN": -10.8, "PBEsol": -10.3, "RPBE": -9.7}, "limiting saddle, in r²SCAN": {"moving atoms": [{"element": "Al", "off the straight line": 0.23, "neighbours": {"Al": "1 at 2.67, 1 at 2.72, 1 at 3.27", "Zr": "1 at 2.88, 1 at 3.01, 1 at 3.11, 1 at 3.26, 1 at 3.37"}}], "structure": {"elements, in order": "Al47Zr47", "positions": [[-16.8854, -6.1635, 5.3718], [-15.2016, -10.1531, 11.7536], [-15.176, -0.7756, 1.0717], [-13.3301, -4.6745, 7.5263], [-13.4355, -6.2168, 5.3658], [-11.7862, -10.152, 7.4793], [-11.8112, -0.7857, -3.209], [-11.7788, -10.1195, 11.7617], [-11.7996, -0.7819, 1.0698], [-1.7077, -10.1274, 7.4764], [-11.764, -0.7679, 5.3561], [-10.0877, -4.6957, 3.2012], [-10.0863, -6.227, 1.0585], [-10.1247, -4.6795, 7.512], [-10.114, -6.2355, 5.3493], [-8.9513, -4.012, 12.7611], [-10.0987, -6.2121, 9.6549], [-8.4233, -10.1477, 7.4764], [-8.3893, -0.7998, -3.215], [-8.4423, -10.1315, 11.7565], [-8.4595, -0.7872, 1.061], [-18.5281, -10.1497, 7.485], [-8.4374, -0.7846, 5.3472], [-6.7138, -4.6742, 3.2052], [-6.764, -6.1836, 1.0452], [-6.7973, -4.6817, 7.5106], [-6.7413, -6.2179, 5.3561], [-16.6877, -4.7031, 3.203], [-6.7307, -6.2408, 9.6198], [-5.0678, -10.1326, 7.4797], [-5.135, -0.7958, -3.2133], [-5.0524, -10.1249, 11.7647], [-5.0202, -0.7733, 1.0854], [-15.1842, -10.1034, 7.4819], [-15.1888, -0.7584, -3.2105], [-3.5137, -4.6879, 3.1869], [-13.4804, -6.2338, 9.6224], [-13.4109, -4.6642, -1.1007], [-3.3959, -6.2312, 5.3258], [-13.4813, -4.6618, 3.2164], [-13.4729, -6.2093, 1.0619], [-11.8451, -10.1084, 3.202], [-1.7728, -0.7746, 1.0432], [-10.1451, -4.6572, -1.127], [-10.0961, -6.2205, -3.2323], [-8.391, -10.1359, 3.2042], [-18.4961, -0.7818, 1.0716], [-6.7209, -1.7192, -1.0095], [-16.8732, -9.1375, 5.3437], [-5.0892, -7.2228, 3.1996], [-15.1375, -3.7079, 1.0121], [-3.4315, -1.7724, -1.1052], [-13.4914, -9.146, 5.3643], [-11.7638, -7.231, 7.496], [-11.7882, -3.7418, -3.3612], [-11.8037, -7.1644, 11.7556], [-11.7735, -3.7071, 1.0836], [-11.7735, -7.1748, -1.0887], [-11.7748, -3.7005, 5.3147], [-10.1134, -1.7571, 3.2046], [-10.1096, -9.1906, 1.0701], [-10.1047, -1.753, 7.5251], [-10.104, -9.1907, 5.3281], [-10.1602, -1.6201, -5.3873], [-10.1092, -9.1565, 9.614], [-8.4373, -7.2031, 7.4851], [-8.4127, -7.1788, 11.7422], [-8.4129, -3.7176, 1.0889], [-8.4231, -7.2457, -1.0313], [-8.4303, -3.7249, 5.345], [-6.7571, -1.7446, 3.1888], [-16.8591, -9.1319, 9.608], [-16.8444, -1.749, -1.0712], [-6.7452, -9.1454, 5.3512], [-16.879, -1.8106, 3.2043], [-6.7476, -9.1885, 9.6243], [-5.0477, -7.1842, 7.4802], [-15.1157, -3.7379, 5.4443], [-15.1566, -7.1879, 3.2306], [-5.1074, -3.7311, 0.9703], [-15.1807, -7.1201, 7.4764], [-5.0814, -3.7008, 5.4026], [-3.3624, -1.7713, 3.2262], [-13.482, -9.1754, 9.6219], [-13.5005, -1.7319, -1.0736], [-3.3869, -9.18, 5.3272], [-13.4808, -1.7376, 3.2269], [-3.388, -9.1262, 9.61], [-11.7958, -7.1896, 3.2007], [-11.7198, -3.7324, 9.7744], [-10.109, -1.7642, -1.0944], [-10.0983, -9.1457, 13.9038], [-8.4127, -7.1953, 3.2169], [-8.4586, -3.7465, 9.7021]]}}}}, "for reference, copper's vacancy, calculated alike": {"migration barrier, eV": {"r²SCAN": 0.81, "PBEsol": 0.82, "RPBE": 0.69}, "activation energy, with its formation, eV": {"r²SCAN": 1.96, "PBEsol": 2.07, "RPBE": 1.68}}, "doubts": ["Some of these results are doubtful; see the notes after them."], "notes_on_the_results": {"doubts": ["The potential's search left paths untried or unsettled that might be lower.", "The search found other magnetic states, lower by up to 0.06 eV in r²SCAN. Their energies are used, but their structures weren't relaxed again. r²SCAN tends to overstate metals' magnetism."]}, "run_times": ["r²SCAN relaxation of the crystal, and its stresses in each functional, in our DFT code (4 atoms): 116 s on 16 vCPUs (AMD EPYC).", "r²SCAN relaxation in our DFT code (96 atoms): 16 s on 16 vCPUs (AMD EPYC).", "r²SCAN single point, with a search for lower electronic states, in our DFT code (96 atoms): 245 s on 16 vCPUs (AMD EPYC).", "PBEsol single point, with a search for lower electronic states, in our DFT code (96 atoms): 162 s on 16 vCPUs (AMD EPYC).", "RPBE single point, with a search for lower electronic states, in our DFT code (96 atoms): 131 s on 16 vCPUs (AMD EPYC).", "r²SCAN vibrations in our DFT code, 6 runs (94 to 96 atoms): 10 to 419 s each on one H200.", "search for forms and paths on a learned potential (94 atoms): 3,813 s on 16 vCPUs (AMD EPYC).", "r²SCAN single points on proposed structures in our DFT code, 7 runs (94 atoms): 32 to 158 s each on 16 vCPUs (AMD EPYC).", "r²SCAN relaxation in our DFT code, 12 runs (94 atoms): 8 to 13 s each on one H200.", "r²SCAN climbing-image elastic band in our DFT code, 12 runs (94 atoms): 16 to 33 s each on one H200.", "r²SCAN single point, with a search for lower electronic states, in our DFT code, 21 runs (94 atoms): 22 to 47 s each on one H200.", "PBEsol single point, with a search for lower electronic states, in our DFT code, 21 runs (94 atoms): 12 to 29 s each on one H200.", "RPBE single point, with a search for lower electronic states, in our DFT code, 21 runs (94 atoms): 12 to 26 s each on one H200."]}